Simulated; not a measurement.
{"series": "Diffusion of the N interstitial along grain boundaries of TiN (rock salt)", "what_changes": "the boundary", "about": "These values are gathered from the members' own records, and the series may have further members that aren't given here. A pair of members is compared in the methods that have both. The methods disagree on it if two put it in opposite orders, each by more than any stated margin, and it's otherwise too close to tell if one is within that margin. Signs are counted likewise. A percentage is null where the mean size is within the margin. Agreement between methods doesn't show that they're right.", "quantities": [{"quantity": "migration barrier in the easiest direction, in eV", "methods_and_checks": ["r²SCAN forms and saddles in the DFT code, from a learned potential's search, with the other methods as single points on those structures, scaled to their own lattices. They're at 0 K, with one defect in a small periodic cell. Each migration barrier counts from the lowest state in its own cell, so a boundary that binds the mover can have a higher one than the crystal and still carry more. A migration barrier leaves out the cost of forming the defect. No antisites were sought. Too few measurements could be compared to pass or fail our migration barriers in conducting compounds. The mean error of r²SCAN was 1.56 eV for 3 loosely measured activation energies of guests in films of TiN (205% of their size, with all of ours too high). Such measurements disagree widely, and a film may have open gaps between its grains."], "members": [{"member": "Σ3 (111)[1-10] symmetric tilt boundary", "r²SCAN": 0.94, "PBEsol": 1.0, "RPBE": 0.98}, {"member": "Σ5 (210)[001] symmetric tilt boundary", "r²SCAN": 0.27, "PBEsol": 0.31, "RPBE": 0.34}, {"member": "Σ5 (310)[001] symmetric tilt boundary", "note": "The migration barrier in the easiest direction may be too high, as a route that might be lower wasn't finished.", "r²SCAN": 2.33, "PBEsol": 1.91, "RPBE": 2.06}, {"member": "Σ13 (320)[001] symmetric tilt boundary", "r²SCAN": 1.67, "PBEsol": 1.63, "RPBE": 1.59}, {"member": "Σ17 (410)[001] symmetric tilt boundary", "r²SCAN": 0.88, "PBEsol": 0.81, "RPBE": 1.0}, {"member": "Σ13 (510)[001] symmetric tilt boundary", "r²SCAN": 1.1, "PBEsol": 0.96, "RPBE": 1.16}, {"member": "Σ5 (001) twist boundary", "r²SCAN": 1.78, "PBEsol": 1.95, "RPBE": 1.69}, {"member": "Σ3 (112)[1-10] symmetric tilt boundary", "r²SCAN": 1.66, "PBEsol": 1.56, "RPBE": 1.49}, {"member": "Σ9 (221)[1-10] symmetric tilt boundary", "r²SCAN": 2.88, "PBEsol": 3.13, "RPBE": 2.57}, {"member": "Σ7 (321)[-111] symmetric tilt boundary", "r²SCAN": 3.36, "PBEsol": 3.31, "RPBE": 3.09}, {"member": "Σ11 (113)[1-10] symmetric tilt boundary", "r²SCAN": 0.88, "PBEsol": 0.85, "RPBE": 0.99}], "agreement": {"margin": 0.05, "all methods": {"on_each_member's_sign": {"agree": 11, "disagree": 0}, "on_each_pair's_order": {"agree": 49, "disagree": 0, "too_close_to_tell": 6}}, "PBEsol against r²SCAN": {"on_each_member's_sign": {"agree": 11, "disagree": 0}, "on_each_pair's_order": {"agree": 51, "disagree": 0, "too_close_to_tell": 4}, "mean_difference": -0.03, "mean_absolute_difference_as_percent_of_the_mean_size": 7.7, "mean_absolute_difference_in_changes_between_members_as_percent_of_their_mean_size": 17.7}, "RPBE against r²SCAN": {"on_each_member's_sign": {"agree": 11, "disagree": 0}, "on_each_pair's_order": {"agree": 51, "disagree": 0, "too_close_to_tell": 4}, "mean_difference": -0.0718, "mean_absolute_difference_as_percent_of_the_mean_size": 9.0, "mean_absolute_difference_in_changes_between_members_as_percent_of_their_mean_size": 17.6}}}, {"quantity": "segregation energy of the lowest state, in eV (negative where it's bound)", "methods_and_checks": ["r²SCAN forms and saddles in the DFT code, from a learned potential's search, with the other methods as single points on those structures, scaled to their own lattices. They're at 0 K, with one defect in a small periodic cell. Each migration barrier counts from the lowest state in its own cell, so a boundary that binds the mover can have a higher one than the crystal and still carry more. A migration barrier leaves out the cost of forming the defect. No antisites were sought. Too few measurements could be compared to pass or fail our migration barriers in conducting compounds. The mean error of r²SCAN was 1.56 eV for 3 loosely measured activation energies of guests in films of TiN (205% of their size, with all of ours too high). Such measurements disagree widely, and a film may have open gaps between its grains."], "members": [{"member": "Σ3 (111)[1-10] symmetric tilt boundary", "r²SCAN": -0.72, "PBEsol": -0.72, "RPBE": -0.66}, {"member": "Σ5 (210)[001] symmetric tilt boundary", "r²SCAN": -4.13, "PBEsol": -3.85, "RPBE": -3.63}, {"member": "Σ5 (310)[001] symmetric tilt boundary", "note": "The migration barrier in the easiest direction may be too high, as a route that might be lower wasn't finished.", "r²SCAN": -4.13, "PBEsol": -3.73, "RPBE": -3.67}, {"member": "Σ13 (320)[001] symmetric tilt boundary", "r²SCAN": -4.82, "PBEsol": -4.34, "RPBE": -4.35}, {"member": "Σ17 (410)[001] symmetric tilt boundary", "r²SCAN": -4.73, "PBEsol": -4.19, "RPBE": -4.2}, {"member": "Σ13 (510)[001] symmetric tilt boundary", "r²SCAN": -4.88, "PBEsol": -4.3, "RPBE": -4.33}, {"member": "Σ5 (001) twist boundary", "r²SCAN": -5.72, "PBEsol": -5.54, "RPBE": -5.13}, {"member": "Σ3 (112)[1-10] symmetric tilt boundary", "r²SCAN": -4.51, "PBEsol": -4.15, "RPBE": -4.06}, {"member": "Σ9 (221)[1-10] symmetric tilt boundary", "r²SCAN": -5.38, "PBEsol": -5.28, "RPBE": -4.77}, {"member": "Σ7 (321)[-111] symmetric tilt boundary", "r²SCAN": -4.94, "PBEsol": -4.48, "RPBE": -4.68}, {"member": "Σ11 (113)[1-10] symmetric tilt boundary", "r²SCAN": -5.31, "PBEsol": -4.78, "RPBE": -4.67}], "agreement": {"margin": 0.05, "all methods": {"on_each_member's_sign": {"agree": 11, "disagree": 0}, "on_each_pair's_order": {"agree": 51, "disagree": 0, "too_close_to_tell": 4}}, "PBEsol against r²SCAN": {"on_each_member's_sign": {"agree": 11, "disagree": 0}, "on_each_pair's_order": {"agree": 52, "disagree": 0, "too_close_to_tell": 3}, "mean_difference": 0.355, "mean_absolute_difference_as_percent_of_the_mean_size": 7.9, "mean_absolute_difference_in_changes_between_members_as_percent_of_their_mean_size": 18.0}, "RPBE against r²SCAN": {"on_each_member's_sign": {"agree": 11, "disagree": 0}, "on_each_pair's_order": {"agree": 52, "disagree": 0, "too_close_to_tell": 3}, "mean_difference": 0.465, "mean_absolute_difference_as_percent_of_the_mean_size": 10.4, "mean_absolute_difference_in_changes_between_members_as_percent_of_their_mean_size": 14.4}}}, {"quantity": "migration barrier in the easiest direction less the perfect crystal's, in eV", "methods_and_checks": ["r²SCAN forms and saddles in the DFT code, from a learned potential's search, with the other methods as single points on those structures, scaled to their own lattices. They're at 0 K, with one defect in a small periodic cell. Each migration barrier counts from the lowest state in its own cell, so a boundary that binds the mover can have a higher one than the crystal and still carry more. A migration barrier leaves out the cost of forming the defect. No antisites were sought. Too few measurements could be compared to pass or fail our migration barriers in conducting compounds. The mean error of r²SCAN was 1.56 eV for 3 loosely measured activation energies of guests in films of TiN (205% of their size, with all of ours too high). Such measurements disagree widely, and a film may have open gaps between its grains."], "members": [{"member": "Σ3 (111)[1-10] symmetric tilt boundary", "r²SCAN": -0.29, "PBEsol": -0.22, "RPBE": -0.2}, {"member": "Σ5 (210)[001] symmetric tilt boundary", "r²SCAN": -0.96, "PBEsol": -0.91, "RPBE": -0.84}, {"member": "Σ5 (310)[001] symmetric tilt boundary", "note": "The migration barrier in the easiest direction may be too high, as a route that might be lower wasn't finished.", "r²SCAN": 1.09, "PBEsol": 0.69, "RPBE": 0.88}, {"member": "Σ13 (320)[001] symmetric tilt boundary", "r²SCAN": 0.43, "PBEsol": 0.41, "RPBE": 0.41}, {"member": "Σ17 (410)[001] symmetric tilt boundary", "r²SCAN": -0.36, "PBEsol": -0.41, "RPBE": -0.18}, {"member": "Σ13 (510)[001] symmetric tilt boundary", "r²SCAN": -0.14, "PBEsol": -0.26, "RPBE": -0.02}, {"member": "Σ5 (001) twist boundary", "r²SCAN": 0.55, "PBEsol": 0.73, "RPBE": 0.51}, {"member": "Σ3 (112)[1-10] symmetric tilt boundary", "r²SCAN": 0.42, "PBEsol": 0.34, "RPBE": 0.31}, {"member": "Σ9 (221)[1-10] symmetric tilt boundary", "r²SCAN": 1.64, "PBEsol": 1.91, "RPBE": 1.39}, {"member": "Σ7 (321)[-111] symmetric tilt boundary", "r²SCAN": 2.13, "PBEsol": 2.09, "RPBE": 1.92}, {"member": "Σ11 (113)[1-10] symmetric tilt boundary", "r²SCAN": -0.36, "PBEsol": -0.37, "RPBE": -0.19}], "agreement": {"margin": 0.05, "all methods": {"on_each_member's_sign": {"agree": 10, "disagree": 0, "too_close_to_tell": 1}, "on_each_pair's_order": {"agree": 49, "disagree": 0, "too_close_to_tell": 6}}, "PBEsol against r²SCAN": {"on_each_member's_sign": {"agree": 11, "disagree": 0}, "on_each_pair's_order": {"agree": 51, "disagree": 0, "too_close_to_tell": 4}, "mean_difference": -0.0136, "mean_absolute_difference_as_percent_of_the_mean_size": 15.4, "mean_absolute_difference_in_changes_between_members_as_percent_of_their_mean_size": 17.4}, "RPBE against r²SCAN": {"on_each_member's_sign": {"agree": 10, "disagree": 0, "too_close_to_tell": 1}, "on_each_pair's_order": {"agree": 51, "disagree": 0, "too_close_to_tell": 4}, "mean_difference": -0.0145, "mean_absolute_difference_as_percent_of_the_mean_size": 18.2, "mean_absolute_difference_in_changes_between_members_as_percent_of_their_mean_size": 17.5}}}, {"quantity": "activation energy of that mover's dilute flux in the easiest direction less the perfect crystal's, in eV (with the segregation energy counted)", "methods_and_checks": ["r²SCAN forms and saddles in the DFT code, from a learned potential's search, with the other methods as single points on those structures, scaled to their own lattices. They're at 0 K, with one defect in a small periodic cell. Each migration barrier counts from the lowest state in its own cell, so a boundary that binds the mover can have a higher one than the crystal and still carry more. A migration barrier leaves out the cost of forming the defect. No antisites were sought. Too few measurements could be compared to pass or fail our migration barriers in conducting compounds. The mean error of r²SCAN was 1.56 eV for 3 loosely measured activation energies of guests in films of TiN (205% of their size, with all of ours too high). Such measurements disagree widely, and a film may have open gaps between its grains."], "members": [{"member": "Σ3 (111)[1-10] symmetric tilt boundary", "r²SCAN": -1.01, "PBEsol": -0.94, "RPBE": -0.87}, {"member": "Σ5 (210)[001] symmetric tilt boundary", "r²SCAN": -5.09, "PBEsol": -4.76, "RPBE": -4.46}, {"member": "Σ5 (310)[001] symmetric tilt boundary", "note": "The migration barrier in the easiest direction may be too high, as a route that might be lower wasn't finished.", "r²SCAN": -3.05, "PBEsol": -3.05, "RPBE": -2.79}, {"member": "Σ13 (320)[001] symmetric tilt boundary", "r²SCAN": -4.38, "PBEsol": -3.93, "RPBE": -3.93}, {"member": "Σ17 (410)[001] symmetric tilt boundary", "r²SCAN": -5.09, "PBEsol": -4.6, "RPBE": -4.39}, {"member": "Σ13 (510)[001] symmetric tilt boundary", "r²SCAN": -5.02, "PBEsol": -4.56, "RPBE": -4.35}, {"member": "Σ5 (001) twist boundary", "r²SCAN": -5.17, "PBEsol": -4.81, "RPBE": -4.62}, {"member": "Σ3 (112)[1-10] symmetric tilt boundary", "r²SCAN": -4.09, "PBEsol": -3.82, "RPBE": -3.75}, {"member": "Σ9 (221)[1-10] symmetric tilt boundary", "r²SCAN": -3.74, "PBEsol": -3.37, "RPBE": -3.38}, {"member": "Σ7 (321)[-111] symmetric tilt boundary", "r²SCAN": -2.81, "PBEsol": -2.38, "RPBE": -2.76}, {"member": "Σ11 (113)[1-10] symmetric tilt boundary", "r²SCAN": -5.68, "PBEsol": -5.15, "RPBE": -4.86}], "agreement": {"margin": 0.05, "all methods": {"on_each_member's_sign": {"agree": 11, "disagree": 0}, "on_each_pair's_order": {"agree": 51, "disagree": 0, "too_close_to_tell": 4}}, "PBEsol against r²SCAN": {"on_each_member's_sign": {"agree": 11, "disagree": 0}, "on_each_pair's_order": {"agree": 52, "disagree": 0, "too_close_to_tell": 3}, "mean_difference": 0.342, "mean_absolute_difference_as_percent_of_the_mean_size": 8.3, "mean_absolute_difference_in_changes_between_members_as_percent_of_their_mean_size": 12.2}, "RPBE against r²SCAN": {"on_each_member's_sign": {"agree": 11, "disagree": 0}, "on_each_pair's_order": {"agree": 52, "disagree": 0, "too_close_to_tell": 3}, "mean_difference": 0.452, "mean_absolute_difference_as_percent_of_the_mean_size": 11.0, "mean_absolute_difference_in_changes_between_members_as_percent_of_their_mean_size": 19.0}}}]}